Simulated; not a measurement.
{"formula": "LaNiAuGe2", "space_group": "P4/nmm", "property": "plasma frequency and Fermi velocity", "method": {"name": "r²SCAN", "program": "The DFT code and BoltzTraP2 26.3.1", "known_error": "In our tests on 28 metals, its plasma frequencies missed the measured ones by 13% in the median and were mostly too high, most of all in the magnets Fe and FeSn, at 1.7 and 2.6 times the measured."}, "notes": ["BoltzTraP2 interpolated the bands from 680 irreducible k-points. The sums over the Fermi surface are at 300 K, without spin–orbit coupling. The plasma frequency is Drude's, unscreened. All electrons are taken to have one mean free path λ, which isn't calculated. Correlations that make electrons heavier are left out."], "values": {"plasma_frequency_eV": 4.67, "rms_fermi_velocity_1e5_m_per_s": 6.56, "resistivity_times_mean_free_path_1e-16_ohm_m2": 15.6, "lowest_plasma_frequency_eV": 3.46, "highest_plasma_frequency_eV": 5.17, "resistivity_times_mean_free_path_along_best_axis_1e-16_ohm_m2": 12.8, "resistivity_times_mean_free_path_along_worst_axis_1e-16_ohm_m2": 27.5}, "structure": {"origin_choice": 2, "cell": {"a": 4.325, "c": 10.013}, "sites": [["La", "2c", 0.25, 0.25, 0.2617], ["Ni", "2c", 0.25, 0.25, 0.6087], ["Au", "2a", 0.75, 0.25, 0], ["Ge", "2b", 0.75, 0.25, 0.5], ["Ge", "2c", 0.25, 0.25, 0.8432]], "relaxed_in": "r²SCAN", "starting_structure": "a guess, made by putting other elements into another crystal's structure, and relaxing or resizing it with learned potentials"}, "ground_state": {"method": "r²SCAN", "program": "dft", "energy_above_hull_meV_per_atom": 0, "magnetic_order": "none"}, "notes_on_the_results": {"notes": ["The plasma frequency is 5.17 eV in the ab plane and 3.46 along c, with a root mean square of 4.67. On their own k-mesh, these sums have 0.36 states per eV and atom at the Fermi level.", "The resistivity times λ is 12.8 × 10⁻¹⁶ Ω m² in the ab plane and 27.5 along c, with a harmonic mean of 15.6."]}, "run_times": {"this_property": ["r²SCAN single point with band energies (10 atoms, 256 k-points, bands at 50 k-points): 18 s on 4 vCPUs (AMD EPYC).", "r²SCAN single point with band energies, 6 runs (10 atoms, 256 k-points): from 13 s (bands at 126 k-points) to 23 s (bands at 680 k-points) on 16 vCPUs (AMD EPYC), summing to 1.9 min.", "BoltzTraP2, band interpolation and Boltzmann transport, 4 runs (10 atoms, 5 bands): from 5 s (276 irreducible k-points) to 8 s (680 irreducible k-points) on 4 vCPUs (Intel Xeon), summing to 28 s.", "Together these used 33 vCPU-minutes."]}}